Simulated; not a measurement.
{"title": "Diffusion of Ge through Nb₂N, as an interstitial", "series": ["Ge in conducting nitrides, between the sites", "Guests in Nb₂N, between the sites"], "method": "Plane-wave PAW DFT in our DFT code, in a neutral periodic cell of the ideal crystal, of fixed size, at 0 K, with no zero-point energy or spin–orbit coupling. The learned potential PET-OMat-S 1.0 proposed starting structures, and gives none of the values. r²SCAN relaxed them with quicker settings: a 2×2×2 k-mesh, a smearing of 0.2 eV, coarser grids, larger cores for a host's late metals, and plane waves that fade out around 390 eV. r²SCAN's energies are single points at those structures, on a 6×6×6 mesh (interpolated from a coarser one) with that cutoff at 510 eV and a search for lower electronic and magnetic states, and are extrapolated from a smearing of 0.1 eV to none. PBEsol, RPBE and optB86b-vdW gave single points on the coarse mesh, with spin only where r²SCAN has moments and with those structures stretched to each one's own lattice, and take r²SCAN's correction for the mesh. As a second code, VASP repeated r²SCAN's single points on the coarse mesh, at 600 eV and with its own PAW datasets, and takes the same correction. It's left out where its run seems to have lost the guest's moment, or didn't converge.", "search": "The potential found 24 forms and tried 90 paths between them. r²SCAN then made 23 relaxations, screened the saddles that could matter by single points, and made 4 climbing-image elastic bands, from bent starts. No saddle's vibrations were calculated. The search lets the guest push out a host atom that stays near, but adds no other defect to the ideal crystal. This is diffusion through the perfect lattice, while in a real film grain boundaries are often much faster.", "definitions": "The migration barrier is the highest saddle of the lowest path found on which the guest can travel without end, over the defect's lowest form. The highest saddle over the guest's own element is the solution energy plus the barrier. The guest comes from diamond-cubic Ge. A relaxation volume is by how much the defect would swell the crystal at a fixed shape (which the bulk modulus also assumes), and directions are on the conventional cell's three axes.", "known_errors": "Interstitials' barriers in compounds haven't been checked against measurements. In tests, a final mesh 1.6 times as dense moved 9 barriers by 0.01 eV on average (0.4% of their size, and 0.03 eV at most), and 21 vacancies' formation energies by 0.03 eV on average (1.4% of their size, and 0.13 eV at most). Cells of twice the size moved 14 barriers by 0.09 eV on average (3.0% of their size, and 0.39 eV at most), and 12 vacancies' formation energies by 0.07 eV on average (2.3% of their size, and 0.29 eV at most). VASP in our DFT code's place moved 7 barriers by 0.01 eV on average (0.3% of their size, and 0.02 eV at most), and 4 vacancies' formation energies by 0.01 eV on average (0.3% of their size, and 0.02 eV at most). The search can miss a lower path or form. Of 53 routes that a test searched again, twice as hard and with other potentials, 4 ended with a saddle or a resting form over 0.1 eV lower, and 2 with one that much higher, by up to 23% of the barrier. ", "doubts": ["Some of these results are doubtful; see the notes after them."], "host": {"name": "Nb₂N", "structure": "ε-Fe₂N type, a hexagonal metal with half its octahedral holes filled", "space_group": "P-31m (162)", "r²SCAN lattice constants, Å": [5.304, 5.304, 4.977], "r²SCAN bulk modulus, GPa": 270, "supercell": "108 sites, at least 11.72 Å from their images", "formation energy, eV per atom": {"r²SCAN": -1.05, "PBEsol": -1.07, "RPBE": -0.81, "optB86b-vdW": -1.05, "r²SCAN in VASP": -1.06}, "r²SCAN mean Bader charges, e": {"Nb": 0.89, "N": -1.78}, "r²SCAN chemical potentials, in eV from the pure elements'": {"Nb-rich": {"Nb": 0.0, "N": -3.15}, "N-rich": {"Nb": -1.58, "N": 0.0}}}, "values": {"migration barrier, eV": {"r²SCAN": 2.06, "PBEsol": 1.88, "RPBE": 1.88, "optB86b-vdW": 1.82, "r²SCAN in VASP": 2.06}, "solution energy, eV": {"r²SCAN": 4.06, "PBEsol": 4.12, "RPBE": 4.15, "optB86b-vdW": 4.05, "r²SCAN in VASP": 4.07}, "highest saddle over the guest's own element, eV": {"r²SCAN": 6.12, "PBEsol": 6.0, "RPBE": 6.03, "optB86b-vdW": 5.88, "r²SCAN in VASP": 6.13}, "directions": "That barrier is for travel within the (0 0 1) plane or any equivalent.", "migration barrier in all three dimensions, eV": {"r²SCAN": 3.13, "PBEsol": 3.01, "RPBE": 2.72, "optB86b-vdW": 2.96, "r²SCAN in VASP": 3.13}, "with the guest never resting on a host atom's site": {"lowest such form over the lowest of all, eV": {"r²SCAN": 0.66, "PBEsol": 0.55, "RPBE": 0.56, "optB86b-vdW": 0.56, "r²SCAN in VASP": 0.66}, "migration barrier from that form, eV": {"r²SCAN": 1.4, "PBEsol": 1.34, "RPBE": 1.32, "optB86b-vdW": 1.26, "r²SCAN in VASP": 1.4}}, "agreement": "r²SCAN, PBEsol, RPBE and optB86b-vdW put the migration barrier from 1.82 to 2.06 eV, a spread of 12% of r²SCAN's value."}, "rates": {"about": "Each is log₁₀ of a rate in s⁻¹, as ν exp(−E/kT) with that functional's energy. ν is 3.1 THz, the frequency in a sine-shaped well of the limiting hop's r²SCAN height, length and mass. That leaves out the entropy and the number of equivalent hops, which can add two or more decades, and an error of 0.1 eV is 0.75 decades at 400 °C.", "one interstitial's passages over the highest saddle": {"100 °C": {"r²SCAN": -15.3, "PBEsol": -13.0, "RPBE": -12.9, "optB86b-vdW": -12.1}, "400 °C": {"r²SCAN": -2.9, "PBEsol": -1.6, "RPBE": -1.6, "optB86b-vdW": -1.2}, "800 °C": {"r²SCAN": 2.8, "PBEsol": 3.6, "RPBE": 3.7, "optB86b-vdW": 3.9}}}, "the lowest form, in r²SCAN": {"form": "The guest is on a site of N, 0.27 Å from its centre. An atom of N (2.8 Å from the guest) lies off the sites, 2.16 Å from an atom of Nb.", "guest's nearest atoms' distances, Å": {"Nb": [2.38, 2.38, 2.38, 2.45, 2.45, 2.45], "N": [2.76]}, "guest's Bader charge, e": -1.21, "guest's Bader volume, Å³": 17.1, "guest's moment, μB": 0.0, "relaxation volume, Å³": 19.1, "atoms around the guest (x y z from it, Å)": "Nb 2.04 -0.19 -1.21; Nb -1.19 -1.67 -1.21; Nb -0.85 1.86 -1.21; Nb 1.02 -1.56 1.59; Nb -1.86 -0.10 1.59; Nb 0.84 1.66 1.59; N 0.00 0.00 2.76; N -2.73 -1.55 0.28; N 2.71 -1.58 0.28; N 0.02 3.14 0.28"}, "the highest saddle, in r²SCAN": {"on a hop in which": "the guest moves 3.06 Å", "guest's nearest atoms' distances, Å": {"Nb": [2.27, 2.27, 2.63, 2.63, 2.63, 2.63], "N": [2.78, 2.79]}, "guest's Bader charge, e": -0.85, "guest's Bader volume, Å³": 16.0, "guest's moment, μB": 0.0, "relaxation volume, Å³": 16.5, "atoms around the guest (x y z from it, Å)": "Nb -0.71 1.23 -1.77; Nb 0.71 -1.24 1.77; Nb 0.41 2.28 1.24; Nb -2.18 0.79 1.24; Nb -0.41 -2.29 -1.24; Nb 2.18 -0.79 -1.24; N -1.39 2.41 -0.01; N 1.39 -2.41 0.01; N 1.32 0.80 -2.58; N -1.36 -0.74 -2.58; N 1.36 0.74 2.58; N -1.32 -0.81 2.58; Nb 3.04 0.74 1.26; Nb 2.17 2.26 -1.26; Nb -3.04 -0.74 -1.26; Nb -2.16 -2.27 1.26"}, "path": {"about": "Energies here are r²SCAN's with the quicker settings, over form A, which is the lowest with the final ones. These hops can be repeated without end, and each round advances the guest by 2.65 Å along [1 1 0] on average.", "forms": {"A": {"energy, eV": 0.0, "form": "The guest is on a site of N, 0.27 Å from its centre. An atom of N (2.8 Å from the guest) lies off the sites, 2.16 Å from an atom of Nb."}, "B": {"energy, eV": 0.67, "form": "The guest lies off the sites, 2.16 Å from the nearest."}}, "hops": [{"from": "B", "to": "B", "in which": "the guest moves 3.06 Å", "top, eV": 2.01}]}, "notes_on_the_results": {"doubts": ["With the quicker settings r²SCAN also found a structure 0.27 eV under the lowest interstitial, in which the defect has come apart or disordered the host. It isn't counted."]}, "run_times": ["r²SCAN relaxation of the perfect supercell, in our DFT code (108 atoms): 61 s on 16 vCPUs (AMD EPYC).", "r²SCAN single points at the full cutoff, on the fine mesh with a search for lower electronic states, and on the coarse mesh, in our DFT code (108 atoms): 679 s on 16 vCPUs (AMD EPYC).", "single points in PBEsol, RPBE, optB86b-vdW, in our DFT code (108 atoms): 146 s on 8 vCPUs (AMD EPYC).", "relaxations of a reference crystal or molecule in each functional, in our DFT code, 8 runs (1 to 9 atoms): 7 to 87 s each on 8 vCPUs (AMD EPYC).", "a search for forms and paths with the learned potential PET-OMat-S 1.0, which only proposes structures, 2 runs (109 atoms): 1,369 to 1,445 s each on 8 vCPUs (AMD EPYC).", "a stretch of the search for the lowest path, which is many r²SCAN relaxations and elastic bands, in our DFT code (109 atoms): 142 s on one H100.", "r²SCAN single points at the full cutoff, on the fine mesh with a search for lower electronic states, and on the coarse mesh, in our DFT code, 4 runs (109 atoms): 35 to 40 s each on one H100.", "single points in PBEsol, RPBE, optB86b-vdW, in our DFT code (109 atoms): 23 s on one H100."]}